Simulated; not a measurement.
{"series": "Competing phases: perovskite SrTiO₃ with n times 1 Zr for Ti, in the lowest arrangement found, stress-free", "what_changes": "the share", "about": "These values are gathered from the members' own records, and the series may have further members that aren't given here. A pair of members is compared in the methods that have both. The methods disagree on it if two put it in opposite orders, each by more than any stated margin, and it's otherwise too close to tell if one is within that margin. Signs are counted likewise. A percentage is null where the mean size is within the margin. Agreement between methods doesn't show that they're right.", "quantities": [{"quantity": "its energy over the compounds into which it could split, in meV per formula unit", "methods_and_checks": ["DFT in VASP at 0 K, in small ordered cells, from structures that the learned potential PET-MAD proposed. Each functional has its own relaxations, but for HSE06, which is on the r²SCAN+rVV10 structures. For such cells it has no check against measurements. A doped cell is one arrangement in one shape of cell, either of which can decide the sign of a change."], "members": [{"member": "n = 1 in 8 formula units, Sr₈Ti₇ZrO₂₄", "r²SCAN+rVV10": 44.7, "PBEsol": 38.6, "LDA": 46.7, "HSE06": 41.7}, {"member": "n = 1 in 4 formula units, Sr₄Ti₃ZrO₁₂", "r²SCAN+rVV10": 60.2, "PBEsol": 56.7, "LDA": 65.8, "HSE06": 56.6}], "agreement": {"margin": 1.5, "all methods": {"on_each_member's_sign": {"agree": 2, "disagree": 0}, "on_each_pair's_order": {"agree": 1, "disagree": 0}}, "PBEsol against r²SCAN+rVV10": {"on_each_member's_sign": {"agree": 2, "disagree": 0}, "on_each_pair's_order": {"agree": 1, "disagree": 0}, "mean_difference": -4.8, "mean_absolute_difference_as_percent_of_the_mean_size": 9.2, "mean_absolute_difference_in_changes_between_members_as_percent_of_their_mean_size": 16.8}, "LDA against r²SCAN+rVV10": {"on_each_member's_sign": {"agree": 2, "disagree": 0}, "on_each_pair's_order": {"agree": 1, "disagree": 0}, "mean_difference": 3.8, "mean_absolute_difference_as_percent_of_the_mean_size": 7.2, "mean_absolute_difference_in_changes_between_members_as_percent_of_their_mean_size": 23.2}, "HSE06 against r²SCAN+rVV10": {"on_each_member's_sign": {"agree": 2, "disagree": 0}, "on_each_pair's_order": {"agree": 1, "disagree": 0}, "mean_difference": -3.3, "mean_absolute_difference_as_percent_of_the_mean_size": 6.3, "mean_absolute_difference_in_changes_between_members_as_percent_of_their_mean_size": 3.9}}}]}